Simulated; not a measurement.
{"formula": "Ba6Y2W3O18", "space_group": "R-3m", "property": "infrared spectrum", "method": {"name": "r²SCAN, from the harmonic vibrations at Γ and the Born charges", "program": "dft", "known_error": "In our tests of r²SCAN on 200 measured infrared and Raman lines of 41 crystals, half of the frequencies were within 1.6% and nine in ten within 7%, soft ones worst, but no intensity was compared with a measurement."}, "notes": ["By symmetry, the optical modes are 11A1g + 14Eg, seen in Raman spectra alone; 11A2u + 14Eu, seen in infrared spectra alone; and 3A1u + 3A2g, seen in neither.", "Only a few kinds of bond are examined in naming a mode's motion, so it may also stretch others.", "The lines are at their harmonic, transverse frequencies. Stability away from Γ wasn't calculated. Intensities are areas, averaged over directions and for a mole of the formula as it's written. A relative one has the largest as 100, and is null where symmetry forbids the line. Brackets give the direction of the field that is absorbed. Only the main shares of the kinetic energy are given.", "The values leave out spin–orbit coupling.", "The remaining notes are on the crystal's structure and ground state.", "In a wide-gap oxide of Ti, V, Nb, Ta, Mo or W, the gap in r²SCAN is typically 0 to 15% below the measured edge of absorption, by our tests."], "caution": "Some of these results are doubtful; see the notes after them.", "values": {"infrared_active_lines": 25, "strongest_line_cm-1": 582, "its_intensity_km_per_mol": 4454, "total_intensity_km_per_mol": 32555, "highest_polar_longitudinal_frequency_cm-1": 848, "lines": [{"frequency_cm-1": 33, "symmetry": "A2g", "relative_intensity": null, "raman_active": false, "kinetic_energy": "O 100%", "motion": "turns WO₆ groups"}, {"frequency_cm-1": 57, "symmetry": "Eg", "relative_intensity": null, "raman_active": true, "kinetic_energy": "Ba 37%, O 32%, W 24%"}, {"frequency_cm-1": 57, "symmetry": "Eu (⊥ c)", "relative_intensity": 9, "raman_active": false, "kinetic_energy": "Ba 79%"}, {"frequency_cm-1": 69, "symmetry": "Eg", "relative_intensity": null, "raman_active": true, "kinetic_energy": "O 77%, Ba 18%", "motion": "turns WO₆ groups"}, {"frequency_cm-1": 84, "symmetry": "A1g", "relative_intensity": null, "raman_active": true, "kinetic_energy": "Ba 86%"}, {"frequency_cm-1": 87, "symmetry": "A2u (∥ c)", "relative_intensity": 7, "raman_active": false, "kinetic_energy": "Ba 86%"}, {"frequency_cm-1": 89, "symmetry": "A1u", "relative_intensity": null, "raman_active": false, "kinetic_energy": "O 100%", "motion": "turns WO₆ groups"}, {"frequency_cm-1": 92, "symmetry": "Eg", "relative_intensity": null, "raman_active": true, "kinetic_energy": "Ba 95%"}, {"frequency_cm-1": 93, "symmetry": "Eu (⊥ c)", "relative_intensity": 2, "raman_active": false, "kinetic_energy": "Ba 83%"}, {"frequency_cm-1": 98, "symmetry": "A1g", "relative_intensity": null, "raman_active": true, "kinetic_energy": "Ba 92%"}, {"frequency_cm-1": 101, "symmetry": "A2u (∥ c)", "relative_intensity": 11, "raman_active": false, "kinetic_energy": "Ba 73%, W 16%"}, {"frequency_cm-1": 102, "symmetry": "Eg", "relative_intensity": null, "raman_active": true, "kinetic_energy": "Ba 92%"}, {"frequency_cm-1": 102, "symmetry": "A1g", "relative_intensity": null, "raman_active": true, "kinetic_energy": "Ba 97%"}, {"frequency_cm-1": 111, "symmetry": "Eu (⊥ c)", "relative_intensity": 53, "raman_active": false, "kinetic_energy": "Ba 57%, O 24%, W 18%"}, {"frequency_cm-1": 112, "symmetry": "A2g", "relative_intensity": null, "raman_active": false, "kinetic_energy": "O 100%", "motion": "turns WO₆ groups"}, {"frequency_cm-1": 117, "symmetry": "A2u (∥ c)", "relative_intensity": 0, "raman_active": false, "kinetic_energy": "Ba 84%"}, {"frequency_cm-1": 118, "symmetry": "Eg", "relative_intensity": null, "raman_active": true, "kinetic_energy": "Ba 45%, W 27%, O 26%"}, {"frequency_cm-1": 119, "symmetry": "Eu (⊥ c)", "relative_intensity": 0, "raman_active": false, "kinetic_energy": "O 67%, W 27%"}, {"frequency_cm-1": 126, "symmetry": "A1g", "relative_intensity": null, "raman_active": true, "kinetic_energy": "W 52%, Y 21%, Ba 17%", "motion": "shifts WO₆ groups"}, {"frequency_cm-1": 128, "symmetry": "Eu (⊥ c)", "relative_intensity": 0, "raman_active": false, "kinetic_energy": "O 56%, Ba 25%, W 18%"}, {"frequency_cm-1": 146, "symmetry": "A2u (∥ c)", "relative_intensity": 3, "raman_active": false, "kinetic_energy": "W 75%, O 18%", "motion": "shifts WO₆ groups"}, {"frequency_cm-1": 149, "symmetry": "Eg", "relative_intensity": null, "raman_active": true, "kinetic_energy": "O 81%", "motion": "turns WO₆ groups"}, {"frequency_cm-1": 204, "symmetry": "A1u", "relative_intensity": null, "raman_active": false, "kinetic_energy": "O 100%", "motion": "bends WO₆ groups"}, {"frequency_cm-1": 209, "symmetry": "A2g", "relative_intensity": null, "raman_active": false, "kinetic_energy": "O 100%", "motion": "bends WO₆ groups"}, {"frequency_cm-1": 213, "symmetry": "Eu (⊥ c)", "relative_intensity": 63, "raman_active": false, "kinetic_energy": "O 54%, Y 38%"}, {"frequency_cm-1": 221, "symmetry": "A1u", "relative_intensity": null, "raman_active": false, "kinetic_energy": "O 100%", "motion": "bends WO₆ groups"}, {"frequency_cm-1": 224, "symmetry": "Eu (⊥ c)", "relative_intensity": 64, "raman_active": false, "kinetic_energy": "O 69%, Y 28%", "motion": "bends WO₆ groups"}, {"frequency_cm-1": 228, "symmetry": "Eg", "relative_intensity": null, "raman_active": true, "kinetic_energy": "Y 81%"}, {"frequency_cm-1": 236, "symmetry": "A2u (∥ c)", "relative_intensity": 21, "raman_active": false, "kinetic_energy": "Y 73%"}, {"frequency_cm-1": 237, "symmetry": "A1g", "relative_intensity": null, "raman_active": true, "kinetic_energy": "Y 72%, W 18%"}, {"frequency_cm-1": 260, "symmetry": "Eg", "relative_intensity": null, "raman_active": true, "kinetic_energy": "O 98%", "motion": "bends WO₆ groups"}, {"frequency_cm-1": 261, "symmetry": "Eu (⊥ c)", "relative_intensity": 96, "raman_active": false, "kinetic_energy": "O 66%, W 27%", "motion": "bends WO₆ groups"}, {"frequency_cm-1": 272, "symmetry": "Eg", "relative_intensity": null, "raman_active": true, "kinetic_energy": "O 73%, W 26%", "motion": "bends WO₆ groups"}, {"frequency_cm-1": 283, "symmetry": "Eu (⊥ c)", "relative_intensity": 13, "raman_active": false, "kinetic_energy": "O 69%, W 22%", "motion": "bends WO₆ groups"}, {"frequency_cm-1": 298, "symmetry": "A2u (∥ c)", "relative_intensity": 74, "raman_active": false, "kinetic_energy": "O 61%, W 36%", "motion": "bends WO₆ groups"}, {"frequency_cm-1": 308, "symmetry": "Eu (⊥ c)", "relative_intensity": 1, "raman_active": false, "kinetic_energy": "O 77%, W 20%", "motion": "bends WO₆ groups"}, {"frequency_cm-1": 394, "symmetry": "Eg", "relative_intensity": null, "raman_active": true, "kinetic_energy": "O 100%", "motion": "bends WO₆ groups"}, {"frequency_cm-1": 403, "symmetry": "A2u (∥ c)", "relative_intensity": 2, "raman_active": false, "kinetic_energy": "O 88%", "motion": "bends WO₆ groups"}, {"frequency_cm-1": 405, "symmetry": "Eu (⊥ c)", "relative_intensity": 1, "raman_active": false, "kinetic_energy": "O 100%", "motion": "bends WO₆ groups"}, {"frequency_cm-1": 410, "symmetry": "A1g", "relative_intensity": null, "raman_active": true, "kinetic_energy": "O 98%", "motion": "bends WO₆ groups"}, {"frequency_cm-1": 410, "symmetry": "Eg", "relative_intensity": null, "raman_active": true, "kinetic_energy": "O 100%", "motion": "bends WO₆ groups"}, {"frequency_cm-1": 423, "symmetry": "A1g", "relative_intensity": null, "raman_active": true, "kinetic_energy": "O 91%", "motion": "bends WO₆ groups"}, {"frequency_cm-1": 428, "symmetry": "A2u (∥ c)", "relative_intensity": 0, "raman_active": false, "kinetic_energy": "O 98%", "motion": "bends WO₆ groups"}, {"frequency_cm-1": 438, "symmetry": "A1g", "relative_intensity": null, "raman_active": true, "kinetic_energy": "O 98%", "motion": "bends WO₆ groups"}, {"frequency_cm-1": 536, "symmetry": "Eg", "relative_intensity": null, "raman_active": true, "kinetic_energy": "O 99%", "motion": "stretches W–O antisymmetrically"}, {"frequency_cm-1": 536, "symmetry": "Eu (⊥ c)", "relative_intensity": 75, "raman_active": false, "kinetic_energy": "O 99%", "motion": "stretches W–O antisymmetrically"}, {"frequency_cm-1": 573, "symmetry": "Eu (⊥ c)", "relative_intensity": 61, "raman_active": false, "kinetic_energy": "O 98%", "motion": "stretches W–O antisymmetrically"}, {"frequency_cm-1": 582, "symmetry": "A2u (∥ c)", "relative_intensity": 100, "raman_active": false, "kinetic_energy": "O 97%", "motion": "stretches W–O antisymmetrically"}, {"frequency_cm-1": 593, "symmetry": "Eg", "relative_intensity": null, "raman_active": true, "kinetic_energy": "O 100%", "motion": "stretches W–O antisymmetrically"}, {"frequency_cm-1": 663, "symmetry": "Eg", "relative_intensity": null, "raman_active": true, "kinetic_energy": "O 93%", "motion": "stretches W–O antisymmetrically"}, {"frequency_cm-1": 674, "symmetry": "Eu (⊥ c)", "relative_intensity": 73, "raman_active": false, "kinetic_energy": "O 93%", "motion": "stretches W–O antisymmetrically"}, {"frequency_cm-1": 723, "symmetry": "A1g", "relative_intensity": null, "raman_active": true, "kinetic_energy": "O 93%", "motion": "stretches W–O antisymmetrically"}, {"frequency_cm-1": 756, "symmetry": "A2u (∥ c)", "relative_intensity": 0, "raman_active": false, "kinetic_energy": "O 94%", "motion": "stretches W–O antisymmetrically"}, {"frequency_cm-1": 841, "symmetry": "A1g", "relative_intensity": null, "raman_active": true, "kinetic_energy": "O 99%", "motion": "stretches W–O symmetrically"}, {"frequency_cm-1": 846, "symmetry": "A2u (∥ c)", "relative_intensity": 2, "raman_active": false, "kinetic_energy": "O 99%", "motion": "stretches W–O symmetrically"}, {"frequency_cm-1": 849, "symmetry": "A1g", "relative_intensity": null, "raman_active": true, "kinetic_energy": "O 100%", "motion": "stretches W–O symmetrically"}]}, "structure": {"cell": {"a": 5.894, "c": 42.906}, "sites": [["Ba", "6c", 0, 0, 0.0884], ["Ba", "6c", 0, 0, 0.1872], ["Ba", "6c", 0, 0, 0.3639], ["Y", "6c", 0, 0, 0.2752], ["W", "3a", 0, 0, 0], ["W", "6c", 0, 0, 0.4491], ["O", "18h", 0.1531, 0.8469, 0.4186], ["O", "18h", 0.1546, 0.8454, 0.9743], ["O", "18h", 0.1579, 0.8421, 0.5302]], "relaxed_in": "r²SCAN", "starting_structure": "a guess, made by putting other elements into another crystal's structure, and relaxing or resizing it with learned potentials"}, "ground_state": {"method": "r²SCAN", "program": "dft", "energy_above_hull_meV_per_atom": 0, "magnetic_order": "none"}, "notes_on_the_results": {"notes": ["The second strongest line, at 261 cm⁻¹, is 96% as strong as the strongest, so a small error could make them change places.", "The Born charges, as means over directions and each element's atoms, are 2.84 for Ba, 4.75 for Y, 6.88 for W and −2.62 for O. A line's dipole needn't follow from the mean Born charges, since their principal values run from −4.65 to −1.57 for O."]}, "run_times": {"this_property": ["r²SCAN DFPT Γ-point phonons, permittivity and Born charges with their ground state (29 atoms, 25 k-points, further k-points of its own for the field's response): 84 s on 16 vCPUs (AMD EPYC)."]}}